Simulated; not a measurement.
{"formula": "MgCo2In5", "space_group": "P4_2/m", "property": "plasma frequency and Fermi velocity", "method": {"name": "r²SCAN", "program": "The DFT code and BoltzTraP2 26.3.1", "known_error": "In our tests on 28 metals, its plasma frequencies missed the measured ones by 13% in the median and were mostly too high, most of all in the magnets Fe and FeSn, at 1.7 and 2.6 times the measured."}, "notes": ["BoltzTraP2 interpolated the bands from 255 irreducible k-points. The sums over the Fermi surface are at 300 K, without spin–orbit coupling. The plasma frequency is Drude's, unscreened. All electrons are taken to have one mean free path λ, which isn't calculated. Correlations that make electrons heavier are left out.", "These are the figures of the magnetic order that is given, and can change much with that order.", "The remaining notes are on the crystal's structure and ground state.", "r²SCAN can give a metal moments that are too large, or that the real one lacks, and can choose the wrong order."], "structure": {"cell": {"a": 6.846, "c": 6.865}, "sites": [["Mg", "2a", 0, 0, 0], ["Co", "4j", 0.1527, 0.3558, 0], ["In", "2b", 0.5, 0.5, 0], ["In", "8k", 0.1481, 0.665, 0.2423]], "relaxed_in": "r²SCAN", "starting_structure": "a guess, made by putting other elements into another crystal's structure, and relaxing or resizing it with learned potentials"}, "values": {"plasma_frequency_eV": 2.03, "rms_fermi_velocity_1e5_m_per_s": 5.32, "resistivity_times_mean_free_path_1e-16_ohm_m2": 68.3, "lowest_plasma_frequency_eV": 1.88, "highest_plasma_frequency_eV": 2.28, "resistivity_times_mean_free_path_along_best_axis_1e-16_ohm_m2": 50.8, "resistivity_times_mean_free_path_along_worst_axis_1e-16_ohm_m2": 82.4, "spin_polarisation_of_current_percent": 100}, "ground_state": {"method": "r²SCAN", "program": "dft", "energy_above_hull_meV_per_atom": 0, "magnetic_order": "ferromagnetic"}, "notes_on_the_results": {"notes": ["The plasma frequency is 1.88 eV in the ab plane and 2.28 along c, with a root mean square of 2.03.", "The resistivity times λ is 82.4 × 10⁻¹⁶ Ω m² in the ab plane and 50.8 along c, with a harmonic mean of 68.3.", "The mean plasma frequency is 2.03 eV for the majority spin and 0.05 eV for the minority spin, which add in squares. In these sums the two spins have 0.11 and 0.00 states per eV and atom. With one relaxation time, the current's spin polarisation is 100%, in favour of the majority spin."]}, "run_times": {"this_property": ["r²SCAN single point with band energies, 5 runs (16 atoms, 512 k-points, spin-polarised): from 44 s (bands at 42 k-points) to 1.9 min (bands at 320 k-points) on 16 vCPUs (AMD EPYC), summing to 6.4 min.", "BoltzTraP2, band interpolation and Boltzmann transport, 3 runs (16 atoms, 15 bands): from 4 s (42 irreducible k-points) to 6 s (255 irreducible k-points) on 4 vCPUs (Intel Xeon), summing to 14 s.", "Together these used 1.7 vCPU-hours."]}}